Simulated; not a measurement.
{"formula": "Al4As2O9", "space_group": "Pbam", "property": "infrared spectrum", "method": {"name": "r²SCAN, from the harmonic vibrations at Γ and the Born charges", "program": "dft", "known_error": "In our tests of r²SCAN on 200 measured infrared and Raman lines of 41 crystals, half of the frequencies were within 1.6% and nine in ten within 7%, soft ones worst, but no intensity was compared with a measurement."}, "notes": ["By symmetry, the optical modes are 12Ag + 12B1g + 9B2g + 9B3g, seen in Raman spectra alone; 8B1u + 14B2u + 14B3u, seen in infrared spectra alone; and 9Au, seen in neither.", "Only a few kinds of bond are examined in naming a mode's motion, so it may also stretch others.", "The lines are at their harmonic, transverse frequencies. Stability away from Γ wasn't calculated. Intensities are areas, averaged over directions and for a mole of the formula as it's written. A relative one has the largest as 100, and is null where symmetry forbids the line. Brackets give the direction of the field that is absorbed. Only the main shares of the kinetic energy are given.", "The remaining notes are on the crystal's structure and ground state.", "The gap in r²SCAN is typically 20 to 30% too narrow, by our tests."], "structure": {"cell": {"a": 7.679, "b": 7.884, "c": 5.58}, "sites": [["Al", "4e", 0, 0, 0.2423], ["Al", "4g", 0.1519, 0.3413, 0], ["As", "4h", 0.1951, 0.6901, 0.5], ["O", "2c", 0, 0.5, 0], ["O", "4g", 0.1286, 0.9046, 0], ["O", "4h", 0.1385, 0.9143, 0.5], ["O", "8i", 0.1438, 0.2037, 0.2607]], "relaxed_in": "r²SCAN", "starting_structure": "a guess, made by putting other elements into another crystal's structure, and relaxing or resizing it with learned potentials"}, "values": {"infrared_active_lines": 36, "strongest_line_cm-1": 476, "its_intensity_km_per_mol": 2091, "total_intensity_km_per_mol": 12062, "highest_polar_longitudinal_frequency_cm-1": 1028, "lines": [{"frequency_cm-1": 134, "symmetry": "Au", "relative_intensity": null, "raman_active": false, "kinetic_energy": "As 52%, O 34%"}, {"frequency_cm-1": 138, "symmetry": "B3g", "relative_intensity": null, "raman_active": true, "kinetic_energy": "As 78%"}, {"frequency_cm-1": 140, "symmetry": "Ag", "relative_intensity": null, "raman_active": true, "kinetic_energy": "As 67%, O 31%"}, {"frequency_cm-1": 142, "symmetry": "B2g", "relative_intensity": null, "raman_active": true, "kinetic_energy": "As 76%"}, {"frequency_cm-1": 149, "symmetry": "B2u (∥ b)", "relative_intensity": 0, "raman_active": false, "kinetic_energy": "O 43%, As 41%, Al 17%"}, {"frequency_cm-1": 158, "symmetry": "B3u (∥ a)", "relative_intensity": 0, "raman_active": false, "kinetic_energy": "O 54%, As 29%, Al 17%"}, {"frequency_cm-1": 171, "symmetry": "B1g", "relative_intensity": null, "raman_active": true, "kinetic_energy": "As 61%, O 37%"}, {"frequency_cm-1": 176, "symmetry": "B2u (∥ b)", "relative_intensity": 1, "raman_active": false, "kinetic_energy": "O 43%, Al 30%, As 27%"}, {"frequency_cm-1": 182, "symmetry": "B1u (∥ c)", "relative_intensity": 0, "raman_active": false, "kinetic_energy": "O 80%"}, {"frequency_cm-1": 202, "symmetry": "B3u (∥ a)", "relative_intensity": 4, "raman_active": false, "kinetic_energy": "As 54%, O 31%"}, {"frequency_cm-1": 208, "symmetry": "Ag", "relative_intensity": null, "raman_active": true, "kinetic_energy": "As 91%"}, {"frequency_cm-1": 214, "symmetry": "B1g", "relative_intensity": null, "raman_active": true, "kinetic_energy": "As 82%"}, {"frequency_cm-1": 216, "symmetry": "Au", "relative_intensity": null, "raman_active": false, "kinetic_energy": "O 73%, Al 20%"}, {"frequency_cm-1": 221, "symmetry": "B3g", "relative_intensity": null, "raman_active": true, "kinetic_energy": "O 73%, Al 26%"}, {"frequency_cm-1": 224, "symmetry": "Au", "relative_intensity": null, "raman_active": false, "kinetic_energy": "O 50%, Al 29%, As 21%"}, {"frequency_cm-1": 232, "symmetry": "B1u (∥ c)", "relative_intensity": 11, "raman_active": false, "kinetic_energy": "O 53%, As 39%"}, {"frequency_cm-1": 239, "symmetry": "B3u (∥ a)", "relative_intensity": 3, "raman_active": false, "kinetic_energy": "Al 49%, O 48%"}, {"frequency_cm-1": 244, "symmetry": "B2u (∥ b)", "relative_intensity": 4, "raman_active": false, "kinetic_energy": "O 41%, As 39%, Al 21%"}, {"frequency_cm-1": 256, "symmetry": "B3u (∥ a)", "relative_intensity": 0, "raman_active": false, "kinetic_energy": "O 64%, Al 25%"}, {"frequency_cm-1": 257, "symmetry": "B2g", "relative_intensity": null, "raman_active": true, "kinetic_energy": "O 91%"}, {"frequency_cm-1": 267, "symmetry": "Au", "relative_intensity": null, "raman_active": false, "kinetic_energy": "O 85%"}, {"frequency_cm-1": 270, "symmetry": "B2g", "relative_intensity": null, "raman_active": true, "kinetic_energy": "Al 80%, O 19%"}, {"frequency_cm-1": 285, "symmetry": "B2u (∥ b)", "relative_intensity": 0, "raman_active": false, "kinetic_energy": "O 61%, Al 34%"}, {"frequency_cm-1": 287, "symmetry": "B3g", "relative_intensity": null, "raman_active": true, "kinetic_energy": "Al 79%, O 20%"}, {"frequency_cm-1": 301, "symmetry": "B3u (∥ a)", "relative_intensity": 3, "raman_active": false, "kinetic_energy": "O 37%, Al 36%, As 27%"}, {"frequency_cm-1": 303, "symmetry": "B1g", "relative_intensity": null, "raman_active": true, "kinetic_energy": "O 72%, As 24%"}, {"frequency_cm-1": 307, "symmetry": "B1u (∥ c)", "relative_intensity": 1, "raman_active": false, "kinetic_energy": "O 73%, Al 27%"}, {"frequency_cm-1": 313, "symmetry": "B2u (∥ b)", "relative_intensity": 3, "raman_active": false, "kinetic_energy": "O 63%, Al 27%"}, {"frequency_cm-1": 313, "symmetry": "Ag", "relative_intensity": null, "raman_active": true, "kinetic_energy": "O 79%, Al 18%"}, {"frequency_cm-1": 331, "symmetry": "B1g", "relative_intensity": null, "raman_active": true, "kinetic_energy": "Al 51%, O 48%"}, {"frequency_cm-1": 340, "symmetry": "Ag", "relative_intensity": null, "raman_active": true, "kinetic_energy": "O 46%, Al 45%"}, {"frequency_cm-1": 355, "symmetry": "B2g", "relative_intensity": null, "raman_active": true, "kinetic_energy": "Al 79%, O 17%"}, {"frequency_cm-1": 356, "symmetry": "B2u (∥ b)", "relative_intensity": 22, "raman_active": false, "kinetic_energy": "O 51%, Al 37%"}, {"frequency_cm-1": 365, "symmetry": "B3g", "relative_intensity": null, "raman_active": true, "kinetic_energy": "Al 66%, O 33%"}, {"frequency_cm-1": 380, "symmetry": "Au", "relative_intensity": null, "raman_active": false, "kinetic_energy": "O 74%, Al 24%"}, {"frequency_cm-1": 390, "symmetry": "Ag", "relative_intensity": null, "raman_active": true, "kinetic_energy": "O 71%"}, {"frequency_cm-1": 392, "symmetry": "B1g", "relative_intensity": null, "raman_active": true, "kinetic_energy": "O 75%, Al 23%"}, {"frequency_cm-1": 404, "symmetry": "B3u (∥ a)", "relative_intensity": 34, "raman_active": false, "kinetic_energy": "O 79%, Al 17%"}, {"frequency_cm-1": 404, "symmetry": "Ag", "relative_intensity": null, "raman_active": true, "kinetic_energy": "O 98%"}, {"frequency_cm-1": 422, "symmetry": "B3u (∥ a)", "relative_intensity": 15, "raman_active": false, "kinetic_energy": "O 74%"}, {"frequency_cm-1": 423, "symmetry": "B2g", "relative_intensity": null, "raman_active": true, "kinetic_energy": "O 76%, Al 22%", "motion": "stretches Al–O"}, {"frequency_cm-1": 424, "symmetry": "B1u (∥ c)", "relative_intensity": 16, "raman_active": false, "kinetic_energy": "Al 55%, O 37%"}, {"frequency_cm-1": 429, "symmetry": "B3g", "relative_intensity": null, "raman_active": true, "kinetic_energy": "O 88%", "motion": "stretches Al–O"}, {"frequency_cm-1": 433, "symmetry": "B2u (∥ b)", "relative_intensity": 6, "raman_active": false, "kinetic_energy": "O 73%, Al 22%"}, {"frequency_cm-1": 463, "symmetry": "B3g", "relative_intensity": null, "raman_active": true, "kinetic_energy": "Al 62%, O 32%", "motion": "stretches Al–O"}, {"frequency_cm-1": 469, "symmetry": "B2g", "relative_intensity": null, "raman_active": true, "kinetic_energy": "Al 54%, O 42%", "motion": "stretches Al–O"}, {"frequency_cm-1": 476, "symmetry": "B2u (∥ b)", "relative_intensity": 100, "raman_active": false, "kinetic_energy": "O 57%, Al 38%", "motion": "stretches Al–O"}, {"frequency_cm-1": 477, "symmetry": "Au", "relative_intensity": null, "raman_active": false, "kinetic_energy": "O 50%, Al 36%"}, {"frequency_cm-1": 477, "symmetry": "B3u (∥ a)", "relative_intensity": 26, "raman_active": false, "kinetic_energy": "Al 55%, O 44%", "motion": "stretches Al–O"}, {"frequency_cm-1": 508, "symmetry": "B1u (∥ c)", "relative_intensity": 2, "raman_active": false, "kinetic_energy": "O 95%", "motion": "stretches Al–O"}, {"frequency_cm-1": 514, "symmetry": "B1g", "relative_intensity": null, "raman_active": true, "kinetic_energy": "O 89%"}, {"frequency_cm-1": 520, "symmetry": "B2u (∥ b)", "relative_intensity": 6, "raman_active": false, "kinetic_energy": "O 70%, Al 22%"}, {"frequency_cm-1": 522, "symmetry": "B3g", "relative_intensity": null, "raman_active": true, "kinetic_energy": "O 70%, Al 19%", "motion": "stretches As–O"}, {"frequency_cm-1": 522, "symmetry": "B3u (∥ a)", "relative_intensity": 8, "raman_active": false, "kinetic_energy": "Al 54%, O 38%"}, {"frequency_cm-1": 535, "symmetry": "Ag", "relative_intensity": null, "raman_active": true, "kinetic_energy": "Al 53%, O 43%"}, {"frequency_cm-1": 537, "symmetry": "B2g", "relative_intensity": null, "raman_active": true, "kinetic_energy": "O 78%", "motion": "stretches As–O and Al–O"}, {"frequency_cm-1": 543, "symmetry": "Ag", "relative_intensity": null, "raman_active": true, "kinetic_energy": "O 51%, Al 43%"}, {"frequency_cm-1": 552, "symmetry": "B1u (∥ c)", "relative_intensity": 79, "raman_active": false, "kinetic_energy": "O 59%, Al 38%", "motion": "stretches Al–O"}, {"frequency_cm-1": 555, "symmetry": "Au", "relative_intensity": null, "raman_active": false, "kinetic_energy": "O 59%, Al 40%", "motion": "stretches Al–O"}, {"frequency_cm-1": 557, "symmetry": "B2u (∥ b)", "relative_intensity": 18, "raman_active": false, "kinetic_energy": "O 56%, Al 39%"}, {"frequency_cm-1": 588, "symmetry": "B1g", "relative_intensity": null, "raman_active": true, "kinetic_energy": "Al 63%, O 37%"}, {"frequency_cm-1": 607, "symmetry": "B2g", "relative_intensity": null, "raman_active": true, "kinetic_energy": "O 78%, Al 22%", "motion": "stretches Al–O"}, {"frequency_cm-1": 615, "symmetry": "B3u (∥ a)", "relative_intensity": 15, "raman_active": false, "kinetic_energy": "O 68%, Al 28%", "motion": "stretches Al–O"}, {"frequency_cm-1": 618, "symmetry": "Ag", "relative_intensity": null, "raman_active": true, "kinetic_energy": "Al 90%", "motion": "stretches Al–O"}, {"frequency_cm-1": 619, "symmetry": "B1g", "relative_intensity": null, "raman_active": true, "kinetic_energy": "Al 61%, O 32%", "motion": "stretches Al–O"}, {"frequency_cm-1": 626, "symmetry": "B3g", "relative_intensity": null, "raman_active": true, "kinetic_energy": "O 89%", "motion": "stretches Al–O"}, {"frequency_cm-1": 642, "symmetry": "Au", "relative_intensity": null, "raman_active": false, "kinetic_energy": "O 85%", "motion": "stretches Al–O"}, {"frequency_cm-1": 647, "symmetry": "B3u (∥ a)", "relative_intensity": 4, "raman_active": false, "kinetic_energy": "O 84%", "motion": "stretches As–O"}, {"frequency_cm-1": 653, "symmetry": "B1u (∥ c)", "relative_intensity": 54, "raman_active": false, "kinetic_energy": "O 79%, Al 21%", "motion": "stretches Al–O"}, {"frequency_cm-1": 659, "symmetry": "B3g", "relative_intensity": null, "raman_active": true, "kinetic_energy": "O 81%, Al 18%", "motion": "stretches Al–O"}, {"frequency_cm-1": 663, "symmetry": "B1g", "relative_intensity": null, "raman_active": true, "kinetic_energy": "Al 50%, O 49%", "motion": "stretches Al–O"}, {"frequency_cm-1": 667, "symmetry": "B1u (∥ c)", "relative_intensity": 32, "raman_active": false, "kinetic_energy": "O 89%", "motion": "stretches Al–O"}, {"frequency_cm-1": 677, "symmetry": "B2g", "relative_intensity": null, "raman_active": true, "kinetic_energy": "O 88%", "motion": "stretches Al–O"}, {"frequency_cm-1": 681, "symmetry": "B2u (∥ b)", "relative_intensity": 2, "raman_active": false, "kinetic_energy": "O 64%, Al 35%", "motion": "stretches Al–O"}, {"frequency_cm-1": 682, "symmetry": "Au", "relative_intensity": null, "raman_active": false, "kinetic_energy": "O 91%", "motion": "stretches Al–O"}, {"frequency_cm-1": 695, "symmetry": "B1g", "relative_intensity": null, "raman_active": true, "kinetic_energy": "O 82%", "motion": "stretches As–O and Al–O"}, {"frequency_cm-1": 712, "symmetry": "Ag", "relative_intensity": null, "raman_active": true, "kinetic_energy": "O 93%", "motion": "stretches Al–O and As–O"}, {"frequency_cm-1": 757, "symmetry": "B2u (∥ b)", "relative_intensity": 18, "raman_active": false, "kinetic_energy": "O 85%", "motion": "stretches As–O and Al–O"}, {"frequency_cm-1": 776, "symmetry": "B3u (∥ a)", "relative_intensity": 3, "raman_active": false, "kinetic_energy": "O 89%", "motion": "stretches As–O and Al–O"}, {"frequency_cm-1": 786, "symmetry": "Ag", "relative_intensity": null, "raman_active": true, "kinetic_energy": "O 83%, Al 16%", "motion": "stretches Al–O and As–O"}, {"frequency_cm-1": 793, "symmetry": "B3u (∥ a)", "relative_intensity": 49, "raman_active": false, "kinetic_energy": "O 76%, Al 24%", "motion": "stretches Al–O"}, {"frequency_cm-1": 799, "symmetry": "B2u (∥ b)", "relative_intensity": 3, "raman_active": false, "kinetic_energy": "O 80%, Al 20%", "motion": "stretches Al–O"}, {"frequency_cm-1": 823, "symmetry": "B1g", "relative_intensity": null, "raman_active": true, "kinetic_energy": "O 83%", "motion": "stretches Al–O and As–O"}, {"frequency_cm-1": 878, "symmetry": "Ag", "relative_intensity": null, "raman_active": true, "kinetic_energy": "O 86%", "motion": "stretches Al–O"}, {"frequency_cm-1": 908, "symmetry": "B1g", "relative_intensity": null, "raman_active": true, "kinetic_energy": "O 83%, Al 17%", "motion": "stretches Al–O"}, {"frequency_cm-1": 998, "symmetry": "B2u (∥ b)", "relative_intensity": 19, "raman_active": false, "kinetic_energy": "O 78%, Al 22%", "motion": "stretches Al–O"}, {"frequency_cm-1": 1002, "symmetry": "B3u (∥ a)", "relative_intensity": 14, "raman_active": false, "kinetic_energy": "O 78%, Al 22%", "motion": "stretches Al–O"}]}, "ground_state": {"method": "r²SCAN", "program": "dft", "energy_above_hull_meV_per_atom": 0, "magnetic_order": "none"}, "notes_on_the_results": {"notes": ["The Born charges, as means over directions and each element's atoms, are 2.97 for Al, 3.08 for As and −2.01 for O. A line's dipole needn't follow from the mean Born charges, since their principal values run from 2.33 to 4.14 for As and from −3.52 to −1.19 for O."]}, "run_times": {"this_property": ["r²SCAN DFPT Γ-point phonons, permittivity and Born charges with their ground state (30 atoms, 24 k-points, further k-points of its own for the field's response): 57 s on 16 vCPUs (AMD EPYC)."]}}